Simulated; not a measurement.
{"formula": "Gd5O4(TeO3)2Br3", "space_group": "C2/m", "property": "magnetic ordering temperature, exchange couplings and magnons", "method": {"name": "r²SCAN fit to collinear orders' energies, with a classical Monte Carlo", "program": "The DFT code and UppASD 6.0.2", "known_error": "Our tests had too few crystals with such spins to give its error."}, "notes": ["These values belong to the calculated collinear order, which may well not be the real one, and another order would have others.", "The couplings are from the energies of collinear orders, with the relaxed crystal held. 25 runs were made, in cells of up to 40 atoms. The k-meshes have 15 to 30 points.", "The magnons are from linear spin-wave theory without anisotropy.", "The Curie–Weiss temperature is much rougher than an ordering temperature, and can have the wrong sign where couplings compete.", "A coupling's neighbours are the number of such pairs that an atom of its first site has, on average.", "With the same couplings, quantum spins S would have mean-field and Curie–Weiss temperatures (S + 1)/S times as large as these classical ones.", "The model leaves out the spins' dipolar energy, which matters where they order at a few kelvin.", "An element's sites are numbered as they come in the structure.", "The values leave out spin–orbit coupling.", "The remaining notes are on the crystal's structure and ground state.", "The gap in r²SCAN is typically 20 to 30% too narrow, by our tests.", "r²SCAN can choose the wrong magnetic order, or give one to a crystal that really has none."], "caution": "The crystal's structure or ground state is in some doubt; see the notes after the results.", "structure": {"cell": {"a": 12.487, "b": 5.581, "c": 10.329, "beta": 92.01}, "sites": [["Gd", "2a", 0, 0, 0], ["Gd", "4i", 0.293, 0, 0.0988], ["Gd", "4i", 0.3942, 0, 0.7804], ["Te", "4i", 0.0797, 0, 0.6823], ["Br", "2d", 0, 0.5, 0.5], ["Br", "4i", 0.1782, 0, 0.3574], ["O", "4i", 0.2212, 0, 0.7371], ["O", "8j", 0.0462, 0.2437, 0.8038], ["O", "8j", 0.1468, 0.2521, 0.0554]], "relaxed_in": "r²SCAN", "starting_structure": "a guess, made by putting other elements into another crystal's structure, and relaxing or resizing it with learned potentials"}, "values": {"neel_temperature_K": 3.3, "mean_field_temperature_K": 10, "curie_weiss_temperature_K": -15, "model_keeps_the_order": true, "magnon_bandwidth_meV": 0.78, "fastest_magnon_speed_km_per_s": 0.13, "slowest_magnon_speed_km_per_s": 0.08, "mean_spins_with_what_they_induce_μB": {"Gd1": 7.0, "Gd2": 7.0, "Gd3": 7.0}, "chief_couplings": [{"pair": "Gd2–Gd3", "distance_Å": 3.57, "neighbours": 1, "spins": "opposed", "J_meV": -1.18}, {"pair": "Gd2–Gd3", "distance_Å": 3.87, "neighbours": 2, "spins": "parallel", "J_meV": -0.35}, {"pair": "Gd2–Gd2", "distance_Å": 3.6, "neighbours": 2, "spins": "opposed", "J_meV": -1.16}, {"pair": "Gd2–Gd2", "distance_Å": 5.58, "neighbours": 2, "spins": "parallel", "J_meV": -0.01}, {"pair": "Gd1–Gd2", "distance_Å": 3.76, "neighbours": 2, "spins": "opposed", "J_meV": -0.72}, {"pair": "Gd1–Gd2", "distance_Å": 3.96, "neighbours": 4, "spins": "parallel", "J_meV": -0.19}, {"pair": "Gd1–Gd3", "distance_Å": 3.8, "neighbours": 4, "spins": "opposed", "J_meV": -0.36}, {"pair": "Gd1–Gd3", "distance_Å": 5.49, "neighbours": 2, "spins": "parallel", "J_meV": 0.02}, {"pair": "Gd3–Gd3", "distance_Å": 5.17, "neighbours": 1, "spins": "parallel", "J_meV": -0.02}, {"pair": "Gd3–Gd3", "distance_Å": 6.45, "neighbours": 1, "spins": "opposed", "J_meV": -0.07}]}, "ground_state": {"method": "r²SCAN", "program": "dft", "energy_above_hull_meV_per_atom": 0, "magnetic_order": "antiferromagnetic", "kind_of_order_is_decided_in_this_method": false}, "notes_on_the_results": {"notes": ["They are fitted to E = −Σ J e·e over pairs of unit vectors, so a positive J favours parallel spins. There are 16 couplings, out to 6.5 Å, which take in those of longer bonds. Of the couplings, 6 are too small to tell from none, and taken as none. The fit misses the energies by 0.00 meV per spin, where those energies span 3.1 meV per spin.", "All of one atom's couplings add up to: Gd1 +2.15, Gd2 +3.11, Gd3 +1.28 meV. In such a sum each counts as positive where it favours this order. In the model, parallel spins lie 3.1 meV per spin above this order, with the structure held.", "In the model this order is stable against every small turn, so no spiral, canting or other order lies lower.", "The remaining notes are on the crystal's structure and ground state.", "The magnetic order is undecided, since the lowest states are too close to rank with confidence."]}, "run_times": {"this_property": ["r²SCAN single point, 18 runs (40 atoms, spin-polarised): from 7 s to 29 s (both of those: 16 k-points) on 16 vCPUs, summing to 5.2 min.", "r²SCAN single point, 7 runs (20 atoms, 30 k-points, spin-polarised): 29 to 57 s each on 4 vCPUs (Intel Xeon), summing to 4.8 min.", "UppASD, classical Heisenberg Monte Carlo temperature scan with the model's ground state and spin waves (10 spins and 48 couplings per cell, supercells of some thousands of spins): 16 s on 16 vCPUs (Intel Xeon).", "Together these used 1.8 vCPU-hours."]}}